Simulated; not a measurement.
{"property": "local vibrational modes of a defect", "host": "bixbyite Sc₂O₃", "formula": "Sc2O3", "defect": "an interstitial H", "symbol": "H_i", "charge": "+1", "space_group_of_the_host": "Ia-3", "series": ["Local modes of an interstitial atom in bixbyite Sc₂O₃", "Local modes of H_i in bixbyite Sc₂O₃, by charge", "Local modes of H_i(+1) across hosts"], "method": "Every value is calculated by DFT, and not measured, in the plane-wave PAW program VASP 6.6.1, and is in the meta-GGA r²SCAN unless it's under another method's name. The cell has 80 sites, on the lattice of r²SCAN in our DFT code, with one mean-value k-point, a cutoff of 500 eV and the PAW files H_GW, O_GW_new and Sc_sv_GW. Its charge has a uniform background, and its forces no correction for that. Each run began with a rough one in PBEsol, from neutral atoms, whose mismatch in charge can set off a BRMIX warning there. The form and spin that it starts from were the lowest at this charge in HSE06, in a search of many sites, shapes and spins in our DFT code, on an earlier build, in which this charge is stable for some Fermi levels. That leaves out states whose carrier spreads into the host's bands. Such a search misses a lower form in about 4% of cases. r²SCAN relaxed that start, and moved the light atom (H#1) by ±0.02 Å along three axes. The other force constants began as the perfect supercell's in r²SCAN, with guessed springs for new bonds. Those that a local mode needs were then calculated, by further moves along it, until at least 95% of it lay along calculated moves. That analysis is by our own code. To compare methods, the screened hybrid HSE06 and the GGAs PBEsol and RPBE were each set to relax the defect in that cell, and to move it there along the highest of those modes, up to three (only the highest of a degenerate set), allowing for a small change in their shape. All keep that one lattice. Each method's own would change its values. A stretch's anharmonic levels solve Schrödinger's equation on r²SCAN's curve along that mode alone. That leaves out its coupling to bends, rotation and the neighbours' own motion, which matters most for H between two atoms or in a strong hydrogen bond. There is no dispersion term, spin–orbit coupling, temperature or zero-point expansion of the lattice.", "lab_check": "For modes of H, r²SCAN passed a check against 43 measured lines, mostly stretches, in Si, Ge, III–V and II–VI compounds and oxides. Taking the anharmonic fundamental where one is given, it was 3.3% off on average and 12% at worst, and its changes between defects in one host were 15% off, with the right sign in all 61 that were over 3%. Ten of those stretches have only a harmonic value, which was 5% too high on average. With the same anharmonic shifts, HSE06 was about 4% off (mostly too high), PBEsol 6% (mostly too low) and RPBE 3%. Over both H and heavier atoms, 45 isotope shifts were 4.6% off. Most of the measured lines were read in abstracts, reviews and tables, and no mode in a gap of the host's bands was among them.", "known_error": "In 95 defects in oxides, nitrides and other crystals with wide gaps, a cell of about twice this size changed local modes by 0.5% on average and 2.6% at most, but for one that relaxed otherwise. A 2×2×2 k-mesh changed those of about 120 defects by 0.2% on average and 3% at most. Harder PAW files at 950 eV changed 115 defects' modes by 0.5% on average and 7% at most. Moving every atom changed three defects' by at most 0.2%. A mode near a band's edge can count as local in one cell and not in another, and one can be missed if it's weakly localised, above all in a gap, or if it lies mostly on a displaced neighbour. Under 1,000 cm⁻¹ HSE06's values, which come from its forces, are now and then rough. ", "definitions": "A local mode here lies outside the perfect crystal's phonon bands (over 1% above their top, or in a gap and 2.5% clear of them), and has at least 30% of its kinetic energy on the light atoms and their neighbours. The defect's other atoms may have modes of their own, which are given apart, and only where they were calculated and lie over 2% above the bands. The point group is that of the atoms within about 3 Å of the defect, to 0.05 Å. Modes that it makes degenerate are given as one, at their mean, since the cell's shape and its k-points can split them, and can lower the point group too. Wavenumbers are harmonic unless they're called anharmonic, and are for each element's commonest isotope. Whether a mode shows in infrared absorption or Raman scattering isn't calculated. A light atom's force constants and own wavenumbers are with every other atom held, along its three principal axes, and aren't lines of a spectrum. Its quartiles are those of the wavenumbers among which its kinetic energy along that axis is shared once all atoms move. Inside the host's bands these are rough, since they rest mostly on the perfect crystal's force constants, and are no sharp lines. A small v is a vacancy.", "structure_in_r²SCAN": {"shape": "One H lies between the sites, with 1 O at 1.00 Å.", "point_group": "C1", "atoms_Å": {"H#1": "0.000 0.000 0.000", "O#2": "0.629 -0.694 -0.344", "Sc#3": "-0.231 0.269 -2.120", "O#4": "-1.079 1.228 -0.436"}, "largest_force_left_eV/Å": 0.01}, "electrons_in_r²SCAN": {"net_spin_μB": 0, "least_gap_within_one_spin_at_the_k_point_eV": 4.71, "energies_of_other_net_spins_above_it_unrelaxed_eV": {"2 μB": 4.72}}, "top_of_the_host's_phonon_bands_in_r²SCAN": "703 cm⁻¹, from the force constants of a perfect cell of 160 sites. Those lack the long-range field of the longest longitudinal optical waves, which may lie higher, or in a gap. Without that field a gap among the optical bands can also close, and a mode in it then isn't listed.", "local_modes": [{"r²SCAN_wavenumber_cm⁻¹": 3081, "degeneracy": 1, "lies": "338% above the host's phonon bands", "motion": "It mainly stretches O#2–H#1.", "shares_of_its_kinetic_energy": {"H#1": 0.94, "O#2": 0.06}, "moves_for_a_longest_of_1": {"H#1": "-0.61 0.67 0.43", "O#2": "0.04 -0.04 -0.02"}, "changes_of_bonds_with_those_moves": {"H#1–O#2": 1.06, "H#1–Sc#3": 0.28}, "direction_of_H#1's_move": "10° from a ⟨111⟩ direction", "isotopes_in_r²SCAN": [{"change": "D in place of H at H#1", "wavenumber_cm⁻¹": 2247, "shift_cm⁻¹": -834.6, "ratio_of_H's_to_D's": 1.371}, {"change": "¹⁸O in place of ¹⁶O at O#2", "wavenumber_cm⁻¹": 3071, "shift_cm⁻¹": -10.5}], "anharmonic_in_r²SCAN": {"fundamental_cm⁻¹": "not given, as the stretch pulls on the neighbours too hard for one coordinate to describe it, which makes its harmonic value rough too", "change_in_O#2–H#1_in_Å_and_energy_in_eV": ["-0.272 2.842", "-0.136 0.458", "0.000 0.000", "0.136 0.212", "0.272 0.590", "0.408 0.928", "0.545 1.168", "0.681 1.323"]}, "by_method_cm⁻¹": {"r²SCAN": 3081, "HSE06": 3166, "PBEsol": 2767, "RPBE": 2954}, "methods'_range_as_%_of_their_mean": 13.3}, {"r²SCAN_wavenumber_cm⁻¹": 1098, "degeneracy": 1, "lies": "56% above the host's phonon bands", "motion": "H#1 moves across its bond to O#2: a bend, or wag.", "shares_of_its_kinetic_energy": {"H#1": 0.95}, "moves_for_a_longest_of_1": {"H#1": "0.29 -0.28 0.91"}, "changes_of_bonds_with_those_moves": {"H#1–Sc#3": 0.98}, "direction_of_H#1's_move": "24° from a ⟨100⟩ direction", "isotopes_in_r²SCAN": [{"change": "D in place of H at H#1", "wavenumber_cm⁻¹": 804, "shift_cm⁻¹": -294.9, "ratio_of_H's_to_D's": 1.367}], "by_method_cm⁻¹": {"r²SCAN": 1098, "HSE06": 1127, "PBEsol": 1121, "RPBE": 1095}, "methods'_range_as_%_of_their_mean": 2.9}, {"r²SCAN_wavenumber_cm⁻¹": 880, "degeneracy": 1, "lies": "25% above the host's phonon bands", "motion": "H#1 moves across its bond to O#2: a bend, or wag.", "shares_of_its_kinetic_energy": {"H#1": 0.92, "O#2": 0.03}, "moves_for_a_longest_of_1": {"H#1": "-0.73 -0.68 0.02"}, "direction_of_H#1's_move": "3° from a ⟨110⟩ direction", "isotopes_in_r²SCAN": [{"change": "D in place of H at H#1", "no_value": "It then mixes with other modes, or no longer counts as local."}], "by_method_cm⁻¹": {"r²SCAN": 880, "HSE06": 919, "PBEsol": 903, "RPBE": 880}, "methods'_range_as_%_of_their_mean": 4.4}], "light_atoms_in_r²SCAN": [{"atom": "H#1", "neighbours_Å": {"O#2": 0.998, "Sc#3": 2.149}, "angle_between_them_°": 79, "nearest_N_O_or_F_that_it_faces": "O#4, at 1.69 Å from it and 2.57 Å from O#2, with an angle of 145° at the H", "principal_axes": [{"axis": "-0.61 0.67 0.43", "force_constant_eV/Å²": 33.1, "own_wavenumber_cm⁻¹": 2986, "quartiles_cm⁻¹": [3080, 3080, 3080]}, {"axis": "0.31 -0.30 0.90", "force_constant_eV/Å²": 4.27, "own_wavenumber_cm⁻¹": 1073, "quartiles_cm⁻¹": [1100, 1100, 1100]}, {"axis": "0.73 0.68 -0.02", "force_constant_eV/Å²": 2.7, "own_wavenumber_cm⁻¹": 854, "quartiles_cm⁻¹": [880, 880, 880]}], "harmonic_zero_point_energy_saved_by_D_meV": 87}], "bonds_by_method_Å": {"H#1–O#2": {"r²SCAN": 0.998, "HSE06": 0.994, "PBEsol": 1.026, "RPBE": 1.008}, "H#1···O#4": {"r²SCAN": 1.691, "HSE06": 1.684, "PBEsol": 1.627, "RPBE": 1.661}}, "host_crystal": {"primitive_cell_Å": ["4.9169 4.9169 4.9169", "4.9169 -4.9169 -4.9169", "-4.9169 4.9169 -4.9169"], "supercell_matrices": {"80 sites": [[1, 0, 1], [0, 1, 1], [-1, -1, 0]]}}, "run_times": ["r²SCAN relaxation, force constants and local modes, in VASP, in the small cell (81 atoms): 3,996 s on 16 vCPUs (AMD EPYC).", "HSE06 relaxation and displacements, in VASP, in the small cell (81 atoms): 2,933 s on 32 vCPUs (Intel Xeon).", "PBEsol relaxation and displacements, in VASP, in the small cell (81 atoms): 939 s on 16 vCPUs (AMD EPYC).", "RPBE relaxation and displacements, in VASP, in the small cell (81 atoms): 675 s on 16 vCPUs (Intel Xeon).", "r²SCAN single point at another spin, in VASP, in the small cell (81 atoms): 392 s on 16 vCPUs (AMD EPYC)."]}